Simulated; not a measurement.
{"material": "Fm-3m Ba₂MgWO₆(100) on P4₂/nmc ZrO₂(001)", "family": "junctions of semiconductors and insulators", "design": {"substrate": "ZrO2 P4_2/nmc", "film": "Ba2MgWO6", "fit": 1}, "method": "One abrupt interface between two stoichiometric slabs in vacuum, at 0 K, with the film strained to the substrate. Indices are on the axes of each space group's standard setting. Each crystal was relaxed beforehand in r²SCAN+rVV10 in VASP. The learned potential PET-MAD ranked its faces and endings, and with D3 chose the arrangement, and but for magnetic metals and some other magnets set the film's thinning and inner displacements and each slab's far face, which DFT holds as they are. r²SCAN+rVV10 in our DFT code (PAW, 480 eV, dipole correction) relaxed up to 6 Å on each side of the interface, and the same atoms of each slab alone, for up to three pairs of endings. The values are those of the pair with the highest work of separation less the cost of its two cuts, which is the potential's less what the bare slabs gain in DFT. Band edges are those of the unstrained bulk crystals in HSE06, plus any spin–orbit shift from r²SCAN in VASP, lined up by the atoms' potentials in each slab's middle, and followed to the interface along any field there.", "check_against_measurements": {"summary": "The valence offsets were compared with published measurements on 103 pairs, whatever face was measured, and the conduction offsets on 40, many of them derived from measured gaps. They were 0.91 and 0.93 eV off (root mean square). Half of the valence offsets were within 0.38 eV, but 19 missed by over 1 eV, and the worst by 3.9 eV. Sorted afterwards, those with a face that is said to be made neutral by a partly filled plane, or with a warning of a field, did no better than predicting no change, and those with a gap of over 6 eV were about 1.2 eV off. The work and the dipole are unchecked. About a fifth of the library was added after this comparison: most of its magnets, ordered alloys and semimetals, every crystal of over 24 atoms, and those with Pr, Nd or a noble gas.", "properties": {"valence offset": {"bar": "missed, with a mean error in a change of 0.92 eV, against a bar of 0.35 and 1.76 for predicting no change", "least_change_taken_as_resolved": "0.95 eV"}, "conduction offset": {"bar": "missed, with a mean error in a change of 0.70 eV, against a bar of 0.35 and 1.42 for predicting no change", "least_change_taken_as_resolved": "0.95 eV"}}}, "known_limit": "Our DFT code often warns that a k-mesh, which is shifted off Γ, lacks the crystal's symmetry. For 107 bulk crystals with that warning, the HSE06 gaps were within 0.1 eV of VASP's. Its effect on the slabs is untested.", "warnings": ["Nothing tests how far the two crystals would react in time, or whether this interface could be grown. Other faces, endings or oxygen contents can give very different values."], "caution": "Some of these results are doubtful; see the notes after them.", "substrate": {"formula": "ZrO2", "space_group": "P4_2/nmc", "lattice_lengths_A": [3.596, 3.596, 5.201], "face": "(001)", "cells_in_the_ending": 1, "outer_planes_before_relaxing": "O, Zr at 1.0 Å, O at 2.1 Å, O at 2.6 Å", "on_the_relaxed_bare_face": "each element's outermost atom lies at a depth of 0.0 Å for O and 0.9 Å for Zr", "hse06_gap_eV": 5.69, "r2scan_rvv10_gap_without_spin_orbit_coupling_eV": 4.58, "spin_orbit_coupling_included": true, "bare_ionisation_energy_eV": 8.89, "bare_electron_affinity_eV": 3.2}, "film": {"formula": "Ba2MgWO6", "space_group": "Fm-3m", "lattice_lengths_A": [8.076, 8.076, 8.076], "face": "(100)", "cells_in_the_ending": 1, "outer_planes_before_relaxing": "MgWO₄, Ba₂O₂ at 2.0 Å", "on_the_relaxed_bare_face": "each element's outermost atom lies at a depth of 0.0 Å for O, 0.0 Å for Mg, 0.2 Å for W and 2.0 Å for Ba", "note": "The lattice lengths are the unstrained crystal's, and the bare levels the strained film's.", "hse06_gap_eV": 4.29, "r2scan_rvv10_gap_without_spin_orbit_coupling_eV": 3.31, "spin_orbit_coupling_included": true, "bare_ionisation_energy_eV": 7.36, "bare_electron_affinity_eV": 3.07}, "fit": "2 cells of Ba₂MgWO₆(100) on 5 of ZrO₂(001), with [010] along [120], in 64.7 Å² and 205 atoms; the film is strained by −0.4% and −0.4% in the plane and +0.6% along its normal", "values": {"valence_offset_eV": 0.75, "conduction_offset_eV": -0.65, "work_of_separation_J_per_m2": 1.35, "shortest_distance_across_A": 1.95, "interface_dipole_eV": -0.78, "alignment": "straddling (type I), with the lower conduction edge in Ba₂MgWO₆ and the higher valence edge in Ba₂MgWO₆"}, "standard_errors": {}, "definitions": {"valence_offset_eV": "The film's valence edge less the substrate's.", "conduction_offset_eV": "The film's conduction edge less the substrate's.", "work_of_separation_J_per_m2": "The energy to part the interface into two relaxed slabs, with the film still strained.", "shortest_distance_across_A": "The shortest distance between an atom of the substrate and one of the film.", "interface_dipole_eV": "How far joining raises the film's levels against the substrate's, from where a common vacuum level puts them."}, "search": ["the learned potential PET-MAD, with D3's dispersion, relaxed 64 placings of 3 pairs of endings, and has a work of separation of 1.31 J/m² for this one", "ZrO₂ ends, before relaxing and in one cell of its face, in O, Zr at 1.0 Å, O at 2.1 Å, O at 2.6 Å", "Ba₂MgWO₆ ends, before relaxing and in one cell of its face, in MgWO₄, Ba₂O₂ at 2.0 Å"], "other_endings": ["in the same DFT with Ba₂MgWO₆ ending in Ba₂O₂, MgWO₄ at 2.1 Å, which ranks 0.34 J/m² behind: valence offset +1.38 eV, conduction offset −0.02 eV, dipole −2.45 eV and work of separation 1.01 J/m², with a bare ionisation energy of 5.06 eV for Ba₂MgWO₆ and O–Zr nearest across (its joined cell's furthest atom, of O, moved 0.97 Å; less sure, for the start of a reaction or of mixing)", "in the same DFT with Ba₂MgWO₆ ending in BaO, MgWO₄ at 2.0 Å (the cut goes through a plane of Ba₂O₂, and leaves it partly filled, with BaO), which ranks 0.75 J/m² behind: valence offset +1.49 eV, conduction offset +0.08 eV, dipole −2.74 eV and work of separation 0.67 J/m², with a bare ionisation energy of 4.67 eV for Ba₂MgWO₆ and O–Zr nearest across (its joined cell's furthest atom, of Zr, moved 0.90 Å)"], "bonding": "shortest distance across 1.95 Å (Mg–O, the film's atom first); contacts within 1.17 times their covalent radii and 0.7 Å of both atoms' shortest: Mg–O 3.1 per nm² at 1.95–1.96 Å, O–Zr 3.1 per nm² at 2.01–2.14 Å, W–O 3.1 per nm² at 2.05–2.38 Å", "structure": {"cell_A": [[3.596, 7.192, 0.0], [-7.192, 3.596, 0.0], [0.0, 0.0, 51.2]], "symbols": "O Zr O O Zr O O Zr O O Zr O O Zr O O Zr O O Zr O O Zr O O Zr O O Zr O O Zr O O Zr O O Zr O O Zr O O Zr O O Zr O O Zr O O Zr O O Zr O O Zr O O Zr O O Zr O O Zr O O Zr O O Zr O O Zr O O Zr O O Zr O O Zr O O Zr O O Zr O O Zr O O Zr O O Zr O O Zr O O Ba Ba O Mg W O O O O O Ba Ba O Mg W O O O O O Ba Ba O Mg W O O O O O Ba Ba O Mg W O O O O O Ba Ba O Mg W O O O O O Ba Ba O Mg W O O O O O Ba Ba O Mg W O O O O O Ba Ba O Mg W O O O O O Ba Ba O Mg W O O O O O Ba Ba O Mg W O O O O", "substrate_atoms": 105, "positions_from_the_learned_potential_A": [[-1.82, 3.6, 6.61], [-1.81, 5.4, 7.56], [-3.61, 5.4, 8.5], [-1.81, 3.6, 9.23], [-3.61, 3.6, 10.2], [-3.6, 5.4, 11.2], [-1.8, 3.6, 11.81], [-1.8, 5.39, 12.82], [-3.6, 5.39, 13.86], [-1.8, 3.6, 14.38], [-3.6, 3.6, 15.42], [-3.6, 5.39, 16.46], [-1.8, 3.6, 16.98], [-1.8, 5.39, 18.02], [-3.59, 5.37, 19.11], [-1.83, 3.54, 19.62], [-3.53, 3.76, 20.78], [-3.37, 5.6, 21.79], [-1.62, 3.64, 22.21], [-1.46, 5.49, 23.12], [-4.5, 7.05, 24.29], [-1.82, 7.2, 6.61], [-1.81, 9.0, 7.56], [-3.61, 9.0, 8.5], [-1.81, 7.2, 9.23], [-3.61, 7.19, 10.2], [-3.6, 8.99, 11.2], [-1.8, 7.19, 11.81], [-1.8, 8.99, 12.82], [-3.6, 8.99, 13.86], [-1.8, 7.19, 14.38], [-3.6, 7.19, 15.42], [-3.6, 8.99, 16.46], [-1.8, 7.19, 16.98], [-1.8, 8.99, 18.02], [-3.59, 9.02, 19.07], [-1.8, 7.18, 19.67], [-3.64, 7.25, 20.59], [-3.42, 8.96, 21.7], [-1.45, 7.41, 22.6], [-1.31, 9.14, 23.67], [-3.31, 9.73, 24.28], [-5.41, 3.6, 6.61], [-5.41, 5.4, 7.56], [-0.02, 1.81, 8.5], [-5.41, 3.6, 9.23], [3.58, 7.19, 10.2], [-0.01, 1.8, 11.2], [-5.4, 3.6, 11.81], [-5.39, 5.39, 12.82], [0.0, 1.8, 13.86], [-5.39, 3.6, 14.38], [0.0, 0.0, 15.42], [0.0, 1.8, 16.46], [-5.39, 3.6, 16.98], [-5.39, 5.39, 18.02], [0.0, 1.74, 19.03], [-5.33, 3.55, 19.8], [3.54, 7.11, 20.6], [0.24, 1.73, 21.58], [-4.8, 3.73, 22.75], [-5.45, 5.63, 23.22], [0.05, 2.09, 24.16], [1.78, 3.6, 6.61], [1.78, 5.4, 7.56], [-0.02, 5.4, 8.5], [1.78, 3.6, 9.23], [-0.02, 3.6, 10.2], [-0.01, 5.4, 11.2], [1.8, 3.6, 11.81], [1.8, 5.39, 12.82], [0.0, 5.39, 13.86], [-5.39, 7.19, 14.38], [0.0, 3.6, 15.42], [0.0, 5.39, 16.46], [-5.39, 7.19, 16.98], [1.8, 5.39, 18.02], [-0.01, 5.26, 18.98], [-5.37, 7.17, 19.5], [0.03, 3.67, 20.55], [-0.08, 5.49, 21.49], [1.75, 3.74, 21.99], [2.18, 5.25, 23.36], [0.29, 5.21, 24.18], [1.78, 7.2, 6.61], [-1.81, 1.8, 7.56], [-3.61, 1.81, 8.5], [1.78, 7.2, 9.23], [-0.02, 7.19, 10.2], [-0.01, 8.99, 11.2], [1.8, 7.19, 11.81], [-1.8, 1.8, 12.82], [-3.6, 1.8, 13.86], [1.8, 7.19, 14.38], [0.0, 7.19, 15.42], [-3.6, 1.8, 16.46], [1.8, 7.19, 16.98], [-1.8, 1.8, 18.02], [-0.01, 8.89, 19.02], [1.77, 7.13, 19.58], [0.0, 7.35, 20.66], [-3.37, 1.9, 21.65], [1.97, 7.09, 22.22], [-1.52, 1.77, 23.03], [0.58, 8.67, 24.27], [0.74, 8.46, 44.59], [1.66, 5.77, 44.4], [-1.93, 7.57, 44.4], [-2.84, 10.26, 44.36], [0.76, 8.47, 42.54], [-2.84, 10.27, 42.43], [-3.71, 8.55, 42.44], [-5.57, 4.79, 42.44], [2.64, 7.54, 42.44], [-1.13, 9.4, 42.44], [-2.84, 10.26, 40.49], [-1.94, 7.57, 40.39], [-3.74, 3.97, 40.39], [0.76, 8.47, 40.29], [-2.84, 10.26, 38.37], [0.76, 8.47, 38.37], [-5.55, 4.98, 38.37], [-3.72, 8.36, 38.37], [-0.94, 9.38, 38.37], [2.45, 7.55, 38.37], [0.76, 8.47, 36.43], [-3.74, 3.97, 36.34], [-1.94, 7.57, 36.34], [-2.84, 10.27, 36.24], [0.76, 8.47, 34.31], [-2.84, 10.26, 34.31], [-3.75, 8.57, 34.31], [-5.52, 4.77, 34.31], [2.66, 7.58, 34.31], [-1.15, 9.35, 34.31], [-2.84, 10.26, 32.37], [-1.94, 7.57, 32.28], [-3.74, 3.97, 32.28], [0.75, 8.47, 32.18], [-2.83, 10.27, 30.26], [0.75, 8.48, 30.26], [-5.51, 4.94, 30.3], [-3.78, 8.37, 30.24], [-0.97, 9.34, 30.26], [2.47, 7.61, 30.25], [0.73, 8.5, 28.33], [-3.74, 3.93, 28.13], [-1.92, 7.6, 28.24], [-2.75, 10.31, 28.13], [0.73, 8.45, 26.2], [-2.99, 10.24, 26.22], [-3.72, 8.52, 26.58], [-5.53, 4.65, 26.1], [2.57, 7.49, 26.27], [-1.28, 9.3, 25.8], [-4.65, 6.66, 44.59], [-3.73, 3.98, 44.4], [-0.13, 2.18, 44.4], [-1.04, 4.87, 44.36], [-4.64, 6.67, 42.54], [-1.04, 4.87, 42.43], [-1.91, 3.16, 42.44], [-0.17, 6.58, 42.44], [-2.75, 5.74, 42.44], [0.67, 4.0, 42.44], [-1.04, 4.87, 40.49], [-0.14, 2.17, 40.39], [1.66, 5.77, 40.39], [-4.64, 6.67, 40.29], [-1.04, 4.87, 38.37], [-4.64, 6.67, 38.37], [-0.16, 6.77, 38.37], [-1.93, 2.97, 38.37], [0.86, 3.99, 38.37], [-2.95, 5.75, 38.37], [-4.64, 6.67, 36.43], [1.65, 5.77, 36.34], [-0.14, 2.17, 36.34], [-1.04, 4.87, 36.24], [-4.64, 6.67, 34.31], [-1.04, 4.87, 34.31], [-1.96, 3.18, 34.31], [-0.13, 6.56, 34.31], [-2.74, 5.78, 34.31], [0.65, 3.96, 34.31], [-1.04, 4.87, 32.37], [-0.14, 2.17, 32.28], [1.65, 5.77, 32.28], [-4.64, 6.67, 32.18], [-1.06, 4.87, 30.24], [-4.63, 6.64, 30.24], [-0.1, 6.75, 30.27], [-1.97, 3.0, 30.26], [0.84, 3.92, 30.19], [-2.91, 5.79, 30.29], [-4.56, 6.52, 28.31], [1.65, 5.8, 28.29], [-0.15, 2.14, 28.19], [-1.23, 4.97, 28.08], [-4.7, 6.76, 26.22], [-0.83, 4.83, 26.22], [-1.84, 3.24, 26.34], [-0.26, 6.6, 26.44], [-2.21, 5.41, 25.0], [0.75, 3.98, 26.48]], "relaxed_positions_A": [[-1.82, 3.6, 6.61], [-1.81, 5.4, 7.56], [-3.61, 5.4, 8.5], [-1.81, 3.6, 9.23], [-3.61, 3.6, 10.2], [-3.6, 5.4, 11.2], [-1.8, 3.6, 11.81], [-1.8, 5.39, 12.82], [-3.6, 5.39, 13.86], [-1.8, 3.6, 14.38], [-3.6, 3.6, 15.42], [-3.6, 5.39, 16.46], [-1.8, 3.6, 16.98], [-1.8, 5.39, 18.02], [-3.59, 5.39, 19.1], [-1.82, 3.56, 19.6], [-3.53, 3.75, 20.77], [-3.37, 5.59, 21.78], [-1.63, 3.64, 22.21], [-1.47, 5.49, 23.13], [-4.51, 7.05, 24.29], [-1.82, 7.2, 6.61], [-1.81, 9.0, 7.56], [-3.61, 9.0, 8.5], [-1.81, 7.2, 9.23], [-3.61, 7.19, 10.2], [-3.6, 8.99, 11.2], [-1.8, 7.19, 11.81], [-1.8, 8.99, 12.82], [-3.6, 8.99, 13.86], [-1.8, 7.19, 14.38], [-3.6, 7.19, 15.42], [-3.6, 8.99, 16.46], [-1.8, 7.19, 16.98], [-1.8, 8.99, 18.02], [-3.59, 9.02, 19.07], [-1.8, 7.19, 19.66], [-3.64, 7.25, 20.59], [-3.42, 8.96, 21.69], [-1.46, 7.41, 22.59], [-1.32, 9.13, 23.66], [-3.31, 9.75, 24.26], [-5.41, 3.6, 6.61], [-5.41, 5.4, 7.56], [-0.02, 1.81, 8.5], [-5.41, 3.6, 9.23], [3.58, 7.19, 10.2], [-0.01, 1.8, 11.2], [-5.4, 3.6, 11.81], [-5.39, 5.39, 12.82], [0.0, 1.8, 13.86], [-5.39, 3.6, 14.38], [0.0, 0.0, 15.42], [0.0, 1.8, 16.46], [-5.39, 3.6, 16.98], [-5.39, 5.39, 18.02], [0.01, 1.75, 19.03], [-5.33, 3.57, 19.79], [3.54, 7.1, 20.6], [0.23, 1.72, 21.58], [-4.81, 3.73, 22.73], [-5.46, 5.63, 23.23], [0.04, 2.1, 24.15], [1.78, 3.6, 6.61], [1.78, 5.4, 7.56], [-0.02, 5.4, 8.5], [1.78, 3.6, 9.23], [-0.02, 3.6, 10.2], [-0.01, 5.4, 11.2], [1.8, 3.6, 11.81], [1.8, 5.39, 12.82], [0.0, 5.39, 13.86], [-5.39, 7.19, 14.38], [0.0, 3.6, 15.42], [0.0, 5.39, 16.46], [-5.39, 7.19, 16.98], [1.8, 5.39, 18.02], [-0.01, 5.29, 18.99], [-5.37, 7.19, 19.49], [0.03, 3.66, 20.56], [-0.09, 5.48, 21.48], [1.75, 3.74, 21.99], [2.18, 5.25, 23.36], [0.29, 5.21, 24.16], [1.78, 7.2, 6.61], [-1.81, 1.8, 7.56], [-3.61, 1.81, 8.5], [1.78, 7.2, 9.23], [-0.02, 7.19, 10.2], [-0.01, 8.99, 11.2], [1.8, 7.19, 11.81], [-1.8, 1.8, 12.82], [-3.6, 1.8, 13.86], [1.8, 7.19, 14.38], [0.0, 7.19, 15.42], [-3.6, 1.8, 16.46], [1.8, 7.19, 16.98], [-1.8, 1.8, 18.02], [-0.01, 8.91, 19.02], [1.78, 7.15, 19.57], [0.01, 7.33, 20.66], [-3.37, 1.89, 21.64], [1.95, 7.09, 22.2], [-1.54, 1.76, 23.03], [0.57, 8.67, 24.26], [0.74, 8.47, 44.59], [1.66, 5.78, 44.4], [-1.93, 7.58, 44.4], [-2.84, 10.27, 44.36], [0.76, 8.47, 42.54], [-2.84, 10.27, 42.43], [-3.71, 8.56, 42.44], [-5.57, 4.79, 42.43], [2.64, 7.54, 42.44], [-1.13, 9.4, 42.43], [-2.84, 10.27, 40.49], [-1.94, 7.57, 40.39], [-3.74, 3.98, 40.39], [0.76, 8.47, 40.29], [-2.84, 10.27, 38.37], [0.76, 8.47, 38.37], [-5.55, 4.98, 38.37], [-3.72, 8.37, 38.37], [-0.94, 9.39, 38.37], [2.45, 7.56, 38.37], [0.76, 8.47, 36.43], [-3.74, 3.98, 36.34], [-1.94, 7.57, 36.34], [-2.84, 10.27, 36.24], [0.76, 8.47, 34.31], [-2.84, 10.27, 34.31], [-3.75, 8.58, 34.31], [-5.52, 4.77, 34.31], [2.66, 7.59, 34.3], [-1.15, 9.35, 34.31], [-2.84, 10.27, 32.37], [-1.94, 7.57, 32.28], [-3.74, 3.98, 32.28], [0.75, 8.47, 32.18], [-2.83, 10.27, 30.26], [0.75, 8.48, 30.26], [-5.5, 4.94, 30.29], [-3.78, 8.38, 30.23], [-0.97, 9.34, 30.26], [2.48, 7.61, 30.24], [0.73, 8.51, 28.32], [-3.74, 3.94, 28.14], [-1.92, 7.61, 28.24], [-2.74, 10.33, 28.11], [0.72, 8.46, 26.2], [-2.99, 10.25, 26.21], [-3.72, 8.53, 26.56], [-5.52, 4.65, 26.06], [2.57, 7.5, 26.26], [-1.29, 9.29, 25.79], [-4.65, 6.67, 44.59], [-3.73, 3.98, 44.4], [-0.13, 2.18, 44.4], [-1.04, 4.88, 44.36], [-4.64, 6.67, 42.54], [-1.04, 4.88, 42.43], [-1.91, 3.16, 42.44], [-0.17, 6.59, 42.43], [-2.75, 5.74, 42.44], [0.67, 4.01, 42.43], [-1.04, 4.87, 40.49], [-0.14, 2.18, 40.39], [1.66, 5.78, 40.39], [-4.64, 6.67, 40.29], [-1.04, 4.88, 38.37], [-4.64, 6.67, 38.37], [-0.16, 6.78, 38.37], [-1.93, 2.97, 38.37], [0.86, 3.99, 38.37], [-2.95, 5.76, 38.37], [-4.64, 6.67, 36.43], [1.65, 5.77, 36.34], [-0.14, 2.18, 36.34], [-1.04, 4.88, 36.24], [-4.64, 6.67, 34.31], [-1.04, 4.88, 34.31], [-1.96, 3.18, 34.31], [-0.13, 6.57, 34.31], [-2.74, 5.79, 34.3], [0.65, 3.96, 34.31], [-1.04, 4.88, 32.37], [-0.14, 2.18, 32.28], [1.65, 5.77, 32.28], [-4.64, 6.67, 32.18], [-1.06, 4.88, 30.25], [-4.63, 6.64, 30.24], [-0.11, 6.76, 30.27], [-1.97, 3.0, 30.26], [0.84, 3.93, 30.18], [-2.91, 5.8, 30.29], [-4.56, 6.53, 28.3], [1.66, 5.8, 28.29], [-0.15, 2.15, 28.2], [-1.23, 4.97, 28.08], [-4.7, 6.76, 26.22], [-0.83, 4.84, 26.22], [-1.84, 3.24, 26.32], [-0.25, 6.6, 26.44], [-2.21, 5.43, 24.99], [0.75, 3.98, 26.48]], "largest_force_eV_per_A": 0.053}, "notes_on_the_results": {"warnings": ["The joined cell has rearranged, moving an atom of O in ZrO₂ by 1.9 Å and an atom of O in Ba₂MgWO₆ by 1.4 Å, and another search could end elsewhere.", "The crystals have begun to react or mix, and the values include that. These atoms have lost at least half of their shortest bonds to their own crystal, and are bonded to the other: 1 O of Ba₂MgWO₆ (from Mg to Zr)."]}, "run_times": ["structure search with the learned potential PET-MAD and D3 (205 atoms): 812 s on 16 vCPUs (AMD EPYC).", "r²SCAN+rVV10 potentials and edges of a bulk crystal in our DFT code, 2 runs (6 to 10 atoms): 4 to 14 s each on 16 vCPUs (AMD EPYC).", "HSE06 band edges of a bulk crystal in our DFT code, 2 runs (6 to 10 atoms): 6 to 14 s each on 16 vCPUs (AMD EPYC).", "r²SCAN+rVV10 relaxation of a slab in our DFT code, 7 runs (100 to 205 atoms): 47 to 671 s each on 16 vCPUs (AMD EPYC).", "r²SCAN+rVV10 single point of a slab in our DFT code, 7 runs (100 to 205 atoms): 84 to 429 s each on 16 vCPUs (AMD EPYC, Intel Xeon)."]}